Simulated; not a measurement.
{"material": "Pm-3m VRh₃(100) on I4₁/amd TiO₂(112)", "family": "metals on semiconductors and insulators", "design": {"substrate": "TiO2 I4_1/amd", "film": "VRh3", "fit": 1}, "method": "One abrupt interface between two stoichiometric slabs in vacuum, at 0 K, with the film strained to the substrate. Each crystal was relaxed beforehand in r²SCAN+rVV10 in VASP. The learned potential PET-MAD ranked its faces and endings, and with D3 chose the arrangement, and but for a ferromagnet set the film's thinning and inner displacements and each slab's far face, which DFT holds as they are. r²SCAN+rVV10 in our DFT code (PAW, 480 eV, dipole correction) relaxed up to 6 Å on each side of the interface, and the same atoms of each slab alone, for up to three pairs of endings. The values are those of the pair with the highest work of separation less what its two cuts cost in the potential. Band edges are those of the unstrained bulk crystals in HSE06, plus any spin–orbit shift from r²SCAN in VASP, lined up by the atoms' potentials in each slab's middle, and followed to the interface along any field there.", "check_against_measurements": {"summary": "The barriers were compared with published measurements on 249 pairs, whatever face was measured and with a pair's two barriers related by its measured gap, and were 0.45 eV off for electrons and 0.53 for holes (root mean square), with the largest misses on wide gaps. Their differences between two substrates under one metal beat predicting none, though for electrons only narrowly without the gaps of over 5 eV, but those between two metals on one substrate didn't: they were 0.44 eV off against 0.38, though 70% of those measured at 0.2 eV or more had the right sign. The works were compared with those of 62 pairs, mostly from liquid drops on ceramics or glass and then raised by 28% (the median by which the solid metals' calculated surface energies exceed their liquids' measured surface tensions), and were 0.76 J/m² too high on average, most of all on nitrides, SiC and diamond, and their differences were worse than predicting none (1.04 against 0.54 J/m²). The dipole is unchecked. Where two metals' barriers were calculated to differ by 0.65 eV or more, the measured difference was typically a third of that, so a ranking of metals is the calculation's, and may not hold in real contacts. The 25 electron barriers that were calculated at 0.6 eV or less, with 1.5 eV or more for holes, were 0.5 eV too low on average. About a fifth of the library was added after this comparison: most of its magnets, ordered alloys and semimetals, every crystal of over 24 atoms, and those with Pr, Nd or a noble gas. Eleven electron barriers with those metals, seven of them Cr's, were then 0.77 eV off, or 0.43 without Cr on BN, which was 2.2 eV too low. Three more were stopped unfinished.", "properties": {"electron barrier": {"bar": "missed, with an error in a change of substrate of 0.63 eV, against a bar of 0.40 and 1.31 for predicting no change", "least_change_taken_as_resolved": "0.65 eV"}, "hole barrier": {"bar": "missed, with an error in a change of substrate of 0.80 eV, against a bar of 0.40 and 1.71 for predicting no change", "least_change_taken_as_resolved": "0.8 eV"}}, "failed": {"a barrier's change between two metals on one substrate": "an error of 0.44 eV, against a bar of 0.40 and 0.38 for predicting no change", "work of separation": "an error in a change of 1.04 J/m², against a bar of 0.45 and 0.54 for predicting no change"}}, "known_limit": "Against measurements of liquid metals on crystals with a gap, this method's works of separation did worse than predicting no change. They are those of ideal, clean faces, and can be many times the measured ones, above all on diamond, SiC and nitrides. Where a line on other endings gives only their values, their warnings weren't printed. Such an ending may have a field, charge in its bands, next to no gap or rearranged atoms, as about half of those in a test of junctions did. Our DFT code often warns that a k-mesh, which is shifted off Γ, lacks the crystal's symmetry. For 107 bulk crystals with that warning, the HSE06 gaps were within 0.1 eV of VASP's. Its effect on the slabs is untested.", "warnings": ["Nothing tests whether the two crystals would react, or whether this interface could be grown. Other faces, endings or oxygen contents can give very different values."], "caution": "Some of these results are doubtful; see the notes after them.", "substrate": {"formula": "TiO2", "space_group": "I4_1/amd", "lattice_lengths_A": [3.785, 3.785, 9.516], "face": "(112)", "cells_in_the_ending": 1, "outer_planes_before_relaxing": "O₂, Ti₂ at 1.0 Å, O₂ at 1.9 Å, O₂ at 2.3 Å", "hse06_gap_eV": 3.59, "spin_orbit_coupling_included": false, "bare_ionisation_energy_eV": 8.77, "bare_electron_affinity_eV": 5.17}, "film": {"formula": "VRh3", "space_group": "Pm-3m", "lattice_lengths_A": [3.769, 3.769, 3.769], "face": "(100)", "cells_in_the_ending": 1, "outer_planes_before_relaxing": "VRh, Rh₂ at 1.9 Å", "bare_work_function_eV": 4.97}, "fit": "2 cells of VRh₃(100) on 1 of TiO₂(112), with [01-1] along [1-10], in 29.2 Å² and 80 atoms; the film is strained by +2.4% and +0.4% in the plane and −1.2% along its normal", "values": {"electron_barrier_eV": 0.3, "hole_barrier_eV": 3.29, "work_of_separation_J_per_m2": 2.52, "shortest_distance_across_A": 1.79, "interface_dipole_eV": -0.51}, "standard_errors": {"electron_barrier_eV": 0.2, "hole_barrier_eV": 0.2}, "definitions": {"electron_barrier_eV": "The substrate's conduction edge less the Fermi level.", "hole_barrier_eV": "The Fermi level less the substrate's valence edge.", "work_of_separation_J_per_m2": "The energy to part the interface into two relaxed slabs, with the film still strained.", "shortest_distance_across_A": "The shortest distance between an atom of the substrate and one of the film.", "interface_dipole_eV": "How far joining raises the film's levels against the substrate's, from where a common vacuum level puts them.", "standard_errors": "Rough allowances for tied endings, a field in a slab or charge in r²SCAN's bands. They aren't statistical, and leave out the method's own error."}, "search": ["the learned potential PET-MAD, with D3's dispersion, relaxed 32 placings of 2 pairs of endings, and has a work of separation of 2.59 J/m² for this one", "TiO₂ ends, before relaxing and in one cell of its face, in O₂, Ti₂ at 1.0 Å, O₂ at 1.9 Å, O₂ at 2.3 Å", "VRh₃ ends, before relaxing and in one cell of its face, in VRh, Rh₂ at 1.9 Å"], "other_endings": ["in the same DFT with VRh₃ ending in Rh₂, VRh at 1.9 Å, which ranks 1.17 J/m² behind: electron barrier 0.40 eV, hole barrier 3.19 eV, dipole −0.87 eV and work of separation 1.37 J/m²"], "bonding": "shortest distance across 1.79 Å (V–O, the film's atom first); contacts within 1.17 times their covalent radii and 0.7 Å of both atoms' shortest: V–O 6.8 per nm² at 1.79–1.84 Å, Rh–O 3.4 per nm² at 2.25 Å, Rh–Ti 6.8 per nm² at 2.54–2.68 Å", "structure": {"cell_A": [[5.353, 0.0, 0.0], [0.0, 5.459, 0.0], [0.0, 0.0, 46.08]], "symbols": "O O Ti Ti O O O O Ti Ti O O O O Ti Ti O O O O Ti Ti O O O O Ti Ti O O O O Ti Ti O O O O Ti Ti O O O O Ti Ti O O Rh Rh V Rh Rh Rh V Rh Rh Rh V Rh Rh Rh V Rh Rh Rh V Rh Rh Rh V Rh Rh Rh V Rh Rh Rh V Rh", "substrate_atoms": 48, "positions_from_the_learned_potential_A": [[4.09, 4.95, 6.87], [5.28, 2.22, 6.86], [4.23, 1.0, 7.85], [5.14, 3.73, 7.85], [0.07, 0.15, 8.84], [3.95, 2.88, 8.85], [1.33, 3.52, 9.11], [2.68, 0.79, 9.11], [1.42, 5.18, 10.13], [2.59, 2.45, 10.13], [2.69, 4.19, 11.1], [1.33, 1.46, 11.1], [3.99, 2.12, 11.48], [0.02, 4.85, 11.48], [4.01, 3.83, 12.44], [5.35, 1.1, 12.44], [5.35, 2.83, 13.42], [4.01, 0.1, 13.42], [1.34, 0.79, 13.8], [2.68, 3.52, 13.8], [1.34, 2.52, 14.78], [2.68, 5.25, 14.78], [2.68, 1.52, 15.75], [1.34, 4.25, 15.75], [4.01, 4.94, 16.14], [5.35, 2.21, 16.14], [4.01, 1.21, 17.11], [5.35, 3.94, 17.11], [5.35, 0.21, 18.08], [4.01, 2.94, 18.08], [1.34, 3.62, 18.47], [2.68, 0.9, 18.47], [1.34, 5.35, 19.44], [2.68, 2.62, 19.44], [2.7, 4.35, 20.4], [1.33, 1.63, 20.43], [4.0, 2.28, 20.83], [0.0, 5.03, 20.82], [4.0, 4.01, 21.8], [0.0, 1.31, 21.75], [5.24, 2.99, 22.85], [4.14, 0.24, 22.84], [1.35, 1.06, 23.11], [2.57, 3.83, 23.05], [1.29, 2.77, 24.14], [2.67, 0.07, 23.98], [2.99, 1.88, 24.77], [1.12, 4.59, 24.97], [4.14, 0.46, 39.22], [1.46, 0.46, 39.22], [2.8, 1.83, 37.57], [2.8, 4.55, 37.47], [4.13, 0.46, 35.61], [1.46, 0.46, 35.61], [2.8, 1.83, 33.8], [2.8, 4.55, 33.8], [4.13, 0.46, 31.94], [1.46, 0.46, 31.94], [2.78, 1.83, 30.12], [2.78, 4.55, 30.08], [4.14, 0.46, 28.23], [1.44, 0.45, 28.22], [2.81, 1.79, 26.55], [2.91, 4.62, 26.35], [1.46, 3.19, 39.22], [4.14, 3.19, 39.22], [0.13, 4.56, 37.57], [0.12, 1.82, 37.47], [1.46, 3.19, 35.61], [4.13, 3.19, 35.61], [0.12, 4.56, 33.8], [0.12, 1.82, 33.8], [1.46, 3.19, 31.94], [4.13, 3.19, 31.94], [0.14, 4.56, 30.16], [0.11, 1.81, 30.09], [1.45, 3.21, 28.23], [4.13, 3.17, 28.25], [0.02, 4.51, 26.45], [0.21, 1.93, 26.34]], "relaxed_positions_A": [[4.09, 4.95, 6.87], [5.28, 2.22, 6.86], [4.23, 1.0, 7.85], [5.14, 3.73, 7.85], [0.07, 0.15, 8.84], [3.95, 2.88, 8.85], [1.33, 3.52, 9.11], [2.68, 0.79, 9.11], [1.42, 5.18, 10.13], [2.59, 2.45, 10.13], [2.69, 4.19, 11.1], [1.33, 1.46, 11.1], [3.99, 2.12, 11.48], [0.02, 4.85, 11.48], [4.01, 3.83, 12.44], [5.35, 1.1, 12.44], [5.35, 2.83, 13.42], [4.01, 0.1, 13.42], [1.34, 0.79, 13.8], [2.68, 3.52, 13.8], [1.34, 2.52, 14.78], [2.68, 5.25, 14.78], [2.68, 1.52, 15.75], [1.34, 4.25, 15.75], [4.01, 4.94, 16.14], [5.35, 2.21, 16.14], [4.01, 1.21, 17.11], [5.35, 3.94, 17.11], [5.35, 0.21, 18.08], [4.01, 2.94, 18.08], [1.34, 3.62, 18.47], [2.68, 0.9, 18.47], [1.34, 5.35, 19.44], [2.68, 2.62, 19.44], [2.7, 4.36, 20.39], [1.34, 1.63, 20.42], [4.01, 2.3, 20.82], [0.01, 5.04, 20.82], [4.02, 4.04, 21.78], [0.0, 1.32, 21.76], [5.27, 3.02, 22.82], [4.12, 0.28, 22.81], [1.33, 1.06, 23.13], [2.61, 3.83, 23.07], [1.34, 2.79, 24.09], [2.67, 0.08, 24.01], [3.02, 1.86, 24.77], [1.1, 4.58, 24.94], [4.12, 0.45, 39.23], [1.44, 0.45, 39.23], [2.78, 1.82, 37.58], [2.78, 4.55, 37.48], [4.12, 0.45, 35.62], [1.44, 0.45, 35.62], [2.78, 1.82, 33.81], [2.78, 4.55, 33.81], [4.12, 0.45, 31.95], [1.44, 0.45, 31.95], [2.77, 1.8, 30.13], [2.77, 4.55, 30.1], [4.14, 0.46, 28.19], [1.44, 0.47, 28.22], [2.78, 1.81, 26.55], [2.85, 4.6, 26.36], [1.44, 3.18, 39.23], [4.12, 3.18, 39.23], [0.11, 4.55, 37.58], [0.1, 1.82, 37.48], [1.44, 3.18, 35.62], [4.11, 3.18, 35.62], [0.1, 4.55, 33.81], [0.1, 1.82, 33.81], [1.44, 3.18, 31.95], [4.12, 3.18, 31.95], [0.1, 4.56, 30.16], [0.09, 1.8, 30.1], [1.43, 3.21, 28.24], [4.11, 3.19, 28.24], [0.06, 4.47, 26.45], [0.2, 1.92, 26.35]], "largest_force_eV_per_A": 0.045}, "notes_on_the_results": {"warnings": ["The Fermi level has reached r²SCAN's own conduction band, whose carriers hold it back, so the barriers are less sure. The edges are read just behind the relaxed atoms."]}, "run_times": ["structure search with the learned potential PET-MAD and D3 (80 atoms): 200 s on 16 vCPUs (AMD EPYC).", "r²SCAN+rVV10 potentials and edges of a bulk crystal in our DFT code (6 atoms): 7 s on 16 vCPUs (Intel Xeon).", "HSE06 band edges of a bulk crystal in our DFT code (6 atoms): 8 s on 16 vCPUs (AMD EPYC).", "r²SCAN+rVV10 relaxation of a slab in our DFT code, 5 runs (32 to 80 atoms): 47 to 516 s each on 16 vCPUs (AMD EPYC, Intel Xeon).", "r²SCAN+rVV10 single point of a slab in our DFT code, 5 runs (32 to 80 atoms): 28 to 131 s each on 16 vCPUs (AMD EPYC, Intel Xeon)."]}